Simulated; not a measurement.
{"material": "I4/mmm Bi₂O₂Te(101) on Fd-3m Ge(111)", "family": "junctions of semiconductors and insulators", "design": {"substrate": "Ge", "film": "Bi2O2Te", "fit": 1}, "method": "One abrupt interface between two stoichiometric slabs in vacuum, at 0 K, with the film strained to the substrate. Indices are on the axes of each space group's standard setting. Each crystal was relaxed beforehand in r²SCAN+rVV10 in VASP. The learned potential PET-MAD ranked its faces and endings, and with D3 chose the arrangement, and but for magnetic metals and some other magnets set the film's thinning and inner displacements and each slab's far face, which DFT holds as they are. r²SCAN+rVV10 in our DFT code (PAW, 480 eV, dipole correction) relaxed up to 6 Å on each side of the interface, and the same atoms of each slab alone, for up to three pairs of endings. The values are those of the pair with the highest work of separation less the cost of its two cuts, which is the potential's less what the bare slabs gain in DFT. Band edges are those of the unstrained bulk crystals in HSE06, plus any spin–orbit shift, lined up by the atoms' potentials in each slab's middle, and followed to the interface along any field there. The spin–orbit shifts of Bi₂O₂Te are HSE06's own, on that build. They're how far the whole zone's edges move, against the mean potential, when the coupling is turned on. The spin–orbit shifts of Ge are from r²SCAN in VASP. A bare slab's levels follow its field only until a band edge reaches the Fermi level, but the dipole follows it all the way, as the joined cell's levels do.", "check_against_measurements": {"summary": "The valence offsets were compared with published measurements on 103 pairs, whatever face was measured, and the conduction offsets on 40, many of them derived from measured gaps. They were 0.91 and 0.93 eV off (root mean square). Half of the valence offsets were within 0.38 eV, but 19 missed by over 1 eV, and the worst by 3.9 eV. Sorted afterwards, those with a face that is said to be made neutral by a partly filled plane, or with a warning of a field, did no better than predicting no change, and those with a gap of over 6 eV were about 1.2 eV off. The work and the dipole are unchecked. About a fifth of the library was added after this comparison: most of its magnets, ordered alloys and semimetals, every crystal of over 24 atoms, and those with Pr, Nd or a noble gas.", "properties": {"valence offset": {"bar": "missed, with a mean error in a change of 0.92 eV, against a bar of 0.35 and 1.76 for predicting no change", "least_change_taken_as_resolved": "0.95 eV"}, "conduction offset": {"bar": "missed, with a mean error in a change of 0.70 eV, against a bar of 0.35 and 1.42 for predicting no change", "least_change_taken_as_resolved": "0.95 eV"}}}, "known_limit": "Our DFT code often warns that a k-mesh, which is shifted off Γ, lacks the crystal's symmetry. For 107 bulk crystals with that warning, the HSE06 gaps were within 0.1 eV of VASP's. Its effect on the slabs is untested.", "warnings": ["Nothing tests how far the two crystals would react in time, or whether this interface could be grown. Other faces, endings or oxygen contents can give very different values."], "caution": "Some of these results are doubtful; see the notes after them.", "substrate": {"formula": "Ge", "space_group": "Fd-3m", "lattice_lengths_A": [5.658, 5.658, 5.658], "face": "(111)", "cells_in_the_ending": 1, "outer_planes_before_relaxing": "Ge, Ge at 0.8 Å", "hse06_gap_eV": 0.67, "r2scan_rvv10_gap_without_spin_orbit_coupling_eV": 0.44, "spin_orbit_coupling_included": true, "bare_ionisation_energy_eV": 4.84, "bare_electron_affinity_eV": 4.17}, "film": {"formula": "Bi2O2Te", "space_group": "I4/mmm", "lattice_lengths_A": [3.98, 3.98, 12.696], "face": "(101)", "cells_in_the_ending": 1, "outer_planes_before_relaxing": "Bi, O at 0.4 Å, Te at 1.3 Å, O at 2.3 Å", "on_the_relaxed_bare_face": "each element's outermost atom lies at a depth of 0.0 Å for Bi, 0.3 Å for O and 0.9 Å for Te", "note": "The lattice lengths are the unstrained crystal's, and the bare levels the strained film's.", "hse06_gap_eV": 0.1, "r2scan_rvv10_gap_without_spin_orbit_coupling_eV": 0.18, "spin_orbit_coupling_included": true, "bare_ionisation_energy_eV": 4.24, "bare_electron_affinity_eV": 4.15}, "fit": "2 cells of Bi₂O₂Te(101) on 4 of Ge(111), with [010] along [10-1], in 55.4 Å² and 120 atoms; the film is strained by +4.2% and +0.5% in the plane and −1.2% along its normal", "values": {"valence_offset_eV": null, "conduction_offset_eV": null, "work_of_separation_J_per_m2": 1.09, "shortest_distance_across_A": 1.82, "interface_dipole_eV": null, "alignment": null}, "standard_errors": {"valence_offset_eV": null, "conduction_offset_eV": null, "interface_dipole_eV": null}, "definitions": {"valence_offset_eV": "The film's valence edge less the substrate's.", "conduction_offset_eV": "The film's conduction edge less the substrate's.", "work_of_separation_J_per_m2": "The energy to part the interface into two relaxed slabs, with the film still strained.", "shortest_distance_across_A": "The shortest distance between an atom of the substrate and one of the film.", "interface_dipole_eV": "How far joining raises the film's levels against the substrate's, from where a common vacuum level puts them.", "standard_errors": "Rough allowances for tied endings, a field in a slab, charge in r²SCAN's bands or a semimetal's gap on the k-mesh. They aren't statistical, and leave out the method's own error."}, "search": ["the learned potential PET-MAD, with D3's dispersion, relaxed 32 placings, and has a work of separation of 1.06 J/m² for this one", "Ge ends, before relaxing and in one cell of its face, in Ge, Ge at 0.8 Å", "Bi₂O₂Te ends, before relaxing and in one cell of its face, in Bi, O at 0.4 Å, Te at 1.3 Å, O at 2.3 Å", "the far face of Ge, away from the interface, is capped with hydrogen, which the count of atoms includes"], "other_endings": [], "bonding": "shortest distance across 1.82 Å (O–Ge, the film's atom first); contacts within 1.17 times their covalent radii and 0.7 Å of both atoms' shortest: O–Ge 1.8 per nm² at 1.82 Å, Te–Ge 1.8 per nm² at 2.62 Å, Bi–Ge 3.6 per nm² at 2.81–2.86 Å", "structure": {"cell_A": [[4.001, 0.0, 0.0], [0.0, 13.859, 0.0], [0.0, 0.0, 60.48]], "symbols": "Ge Ge Ge Ge Ge Ge Ge Ge Ge Ge Ge Ge Ge Ge H Ge Ge Ge Ge Ge Ge Ge Ge Ge Ge Ge Ge Ge Ge H Ge Ge Ge Ge Ge Ge Ge Ge Ge Ge Ge Ge Ge Ge H Ge Ge Ge Ge Ge Ge Ge Ge Ge Ge Ge Ge Ge Ge H Bi O Te O Bi Bi O Te O Bi Bi O Te O Bi Bi O Te O Bi Bi O Te O Bi Bi O Te O Bi Bi O Te O Bi Bi O Te O Bi Bi O Te O Bi Bi O Te O Bi Bi O Te O Bi Bi O Te O Bi", "substrate_atoms": 60, "positions_from_the_learned_potential_A": [[2.01, 1.16, 8.99], [0.01, 2.31, 9.77], [0.01, 2.31, 12.21], [0.01, 0.0, 13.04], [0.0, 0.0, 15.48], [2.0, 1.15, 16.3], [2.0, 1.15, 18.75], [0.0, 2.31, 19.57], [0.0, 2.31, 22.02], [0.0, 0.0, 22.84], [3.99, 13.85, 25.26], [1.99, 1.18, 25.99], [1.99, 1.22, 28.38], [3.99, 2.17, 29.44], [2.01, 1.16, 7.45], [0.01, 4.62, 8.99], [2.01, 5.78, 9.77], [2.01, 5.78, 12.21], [2.01, 3.47, 13.04], [2.0, 3.46, 15.48], [4.0, 4.62, 16.3], [4.0, 4.62, 18.75], [2.0, 5.77, 19.57], [2.0, 5.77, 22.02], [2.0, 3.46, 22.84], [2.0, 3.51, 25.29], [3.99, 4.61, 26.24], [3.99, 4.58, 28.77], [1.99, 5.79, 29.56], [0.01, 4.62, 7.45], [2.01, 8.09, 8.99], [0.01, 9.24, 9.77], [0.01, 9.24, 12.21], [0.01, 6.93, 13.04], [0.0, 6.93, 15.48], [2.0, 8.08, 16.3], [2.0, 8.08, 18.75], [0.0, 9.24, 19.57], [0.0, 9.24, 22.02], [0.0, 6.93, 22.84], [4.0, 6.9, 25.31], [2.0, 8.08, 26.11], [1.99, 8.04, 28.56], [3.99, 9.24, 29.38], [2.01, 8.09, 7.45], [0.01, 11.55, 8.99], [2.01, 12.71, 9.77], [2.01, 12.7, 12.21], [2.01, 10.39, 13.04], [2.0, 10.39, 15.48], [4.0, 11.55, 16.3], [4.0, 11.55, 18.75], [2.0, 12.7, 19.57], [2.0, 12.7, 22.02], [2.0, 10.39, 22.84], [2.0, 10.4, 25.29], [3.99, 11.55, 26.13], [3.99, 11.55, 28.58], [1.99, 12.79, 29.26], [0.01, 11.55, 7.45], [1.97, 3.41, 53.03], [3.99, 4.56, 52.76], [2.0, 8.13, 52.08], [1.99, 4.2, 50.98], [3.99, 5.33, 50.74], [2.0, 2.36, 49.51], [3.99, 3.61, 49.18], [1.98, 6.81, 48.26], [1.99, 3.06, 47.31], [3.99, 4.24, 46.9], [3.99, 8.22, 45.86], [3.99, 2.43, 45.46], [1.98, 5.57, 44.51], [3.99, 8.75, 43.56], [3.99, 3.0, 43.15], [3.99, 6.98, 42.11], [1.99, 8.12, 41.71], [1.98, 4.33, 40.75], [3.99, 7.51, 39.81], [1.99, 8.69, 39.4], [3.99, 5.74, 38.35], [1.99, 6.88, 37.95], [1.98, 3.07, 37.12], [3.99, 6.42, 36.14], [1.99, 7.42, 35.77], [3.99, 4.54, 34.56], [1.99, 5.58, 34.58], [1.99, 2.07, 33.37], [3.99, 5.54, 32.67], [1.98, 6.64, 32.25], [3.97, 10.34, 53.03], [1.99, 11.49, 52.76], [0.0, 1.21, 52.08], [3.99, 11.13, 50.98], [1.99, 12.26, 50.74], [4.0, 9.29, 49.51], [1.99, 10.54, 49.18], [3.98, 13.74, 48.26], [3.99, 9.99, 47.31], [1.99, 11.17, 46.9], [1.99, 1.29, 45.86], [1.99, 9.36, 45.46], [3.98, 12.5, 44.51], [1.99, 1.82, 43.56], [1.99, 9.93, 43.15], [1.99, 0.05, 42.11], [3.99, 1.19, 41.71], [3.98, 11.26, 40.75], [1.99, 0.58, 39.81], [3.99, 1.76, 39.4], [1.99, 12.67, 38.35], [3.99, 13.81, 37.95], [3.99, 10.14, 36.66], [1.99, 13.25, 36.08], [3.99, 0.62, 35.68], [1.98, 11.65, 34.58], [3.99, 12.76, 34.22], [4.0, 9.25, 31.97], [1.99, 13.13, 31.04], [3.99, 0.47, 31.75]], "relaxed_positions_A": [[2.01, 1.16, 8.99], [0.01, 2.31, 9.77], [0.01, 2.31, 12.21], [0.01, 0.0, 13.04], [0.0, 0.0, 15.48], [2.0, 1.15, 16.3], [2.0, 1.15, 18.75], [0.0, 2.31, 19.57], [0.0, 2.31, 22.02], [0.0, 0.0, 22.84], [4.0, 13.87, 25.26], [2.0, 1.19, 25.98], [2.0, 1.24, 28.38], [4.0, 2.19, 29.43], [2.01, 1.16, 7.45], [0.01, 4.62, 8.99], [2.01, 5.78, 9.77], [2.01, 5.78, 12.21], [2.01, 3.47, 13.04], [2.0, 3.46, 15.48], [4.0, 4.62, 16.3], [4.0, 4.62, 18.75], [2.0, 5.77, 19.57], [2.0, 5.77, 22.02], [2.0, 3.46, 22.84], [2.0, 3.52, 25.3], [4.0, 4.61, 26.24], [4.0, 4.6, 28.78], [2.0, 5.83, 29.51], [0.01, 4.62, 7.45], [2.01, 8.09, 8.99], [0.01, 9.24, 9.77], [0.01, 9.24, 12.21], [0.01, 6.93, 13.04], [0.0, 6.93, 15.48], [2.0, 8.08, 16.3], [2.0, 8.08, 18.75], [0.0, 9.24, 19.57], [0.0, 9.24, 22.02], [0.0, 6.93, 22.84], [4.0, 6.91, 25.31], [2.0, 8.1, 26.07], [2.0, 8.07, 28.52], [4.0, 9.25, 29.32], [2.01, 8.09, 7.45], [0.01, 11.55, 8.99], [2.01, 12.71, 9.77], [2.01, 12.7, 12.21], [2.01, 10.39, 13.04], [2.0, 10.39, 15.48], [4.0, 11.55, 16.3], [4.0, 11.55, 18.75], [2.0, 12.7, 19.57], [2.0, 12.7, 22.02], [2.0, 10.39, 22.84], [2.0, 10.41, 25.28], [4.0, 11.57, 26.11], [4.0, 11.57, 28.57], [2.0, 12.81, 29.23], [0.01, 11.55, 7.45], [1.97, 3.42, 53.06], [3.99, 4.57, 52.79], [2.0, 8.14, 52.11], [1.99, 4.2, 51.02], [3.99, 5.34, 50.77], [2.0, 2.37, 49.54], [3.99, 3.62, 49.21], [1.99, 6.82, 48.29], [1.99, 3.07, 47.34], [3.99, 4.25, 46.94], [4.0, 8.23, 45.89], [3.99, 2.44, 45.49], [1.99, 5.58, 44.54], [3.99, 8.76, 43.59], [3.99, 3.01, 43.18], [4.0, 6.99, 42.14], [1.99, 8.13, 41.74], [1.99, 4.34, 40.79], [3.99, 7.52, 39.84], [1.99, 8.7, 39.43], [4.0, 5.75, 38.39], [1.99, 6.89, 37.99], [1.99, 3.02, 37.18], [3.99, 6.44, 36.2], [1.99, 7.39, 35.79], [3.99, 4.51, 34.53], [1.99, 5.54, 34.7], [1.99, 2.06, 33.37], [3.99, 5.47, 32.66], [2.0, 6.63, 32.21], [3.97, 10.35, 53.06], [1.99, 11.5, 52.79], [0.0, 1.21, 52.11], [3.99, 11.13, 51.02], [1.99, 12.27, 50.77], [4.0, 9.3, 49.54], [1.99, 10.55, 49.21], [3.99, 13.75, 48.29], [3.99, 10.0, 47.34], [1.99, 11.18, 46.94], [2.0, 1.3, 45.89], [1.99, 9.37, 45.49], [3.99, 12.51, 44.54], [1.99, 1.83, 43.59], [1.99, 9.94, 43.18], [2.0, 0.06, 42.14], [3.99, 1.2, 41.74], [3.99, 11.27, 40.79], [1.99, 0.59, 39.84], [3.99, 1.77, 39.43], [2.0, 12.68, 38.39], [3.99, 13.82, 37.99], [3.99, 10.15, 36.8], [1.99, 13.25, 36.11], [3.99, 0.63, 35.7], [2.0, 11.65, 34.65], [3.99, 12.71, 34.29], [4.0, 9.14, 31.94], [2.0, 13.17, 31.01], [4.0, 0.44, 31.7]], "largest_force_eV_per_A": 0.038}, "notes_on_the_results": {"warnings": ["In the slab of Bi₂O₂Te, the elements' potentials have shifted from the bulk's by amounts that differ by 0.26 eV, and their mean places its edges.", "Spin–orbit coupling may close or invert Bi₂O₂Te's gap, so its edges may be out by a few tenths of an eV.", "The joined cell has rearranged, moving an atom of O in Bi₂O₂Te by 1.8 Å, and another search could end elsewhere.", "The comparison with measurements had no search of the whole zone, and took every spin–orbit shift from r²SCAN, so it doesn't test how the edges of Bi₂O₂Te are found here."], "why_null": "Values of valence_offset_eV, conduction_offset_eV, interface_dipole_eV and alignment that aren't known to be sound are left out."}, "run_times": ["structure search with the learned potential PET-MAD and D3 (120 atoms): 166 s on 16 vCPUs (AMD EPYC).", "r²SCAN+rVV10 potentials and edges of a bulk crystal in our DFT code, 2 runs (2 to 5 atoms): 3 to 5 s each on 16 vCPUs (AMD EPYC, Intel Xeon).", "HSE06 band edges of a bulk crystal in our DFT code, 2 runs (2 to 5 atoms): 4 to 6 s each on 16 vCPUs (AMD EPYC).", "r²SCAN+rVV10 relaxation of a slab in our DFT code, 3 runs (60 to 120 atoms): 65 to 537 s each on 16 vCPUs (AMD EPYC, Intel Xeon).", "r²SCAN+rVV10 single point of a slab in our DFT code, 3 runs (60 to 120 atoms): 37 to 252 s each on 16 vCPUs (AMD EPYC).", "HSE06 band edges of Ge, at listed points and over the zone, in our DFT code (2 atoms): 8 s on 16 vCPUs (AMD EPYC).", "HSE06 band edges of Bi₂O₂Te, at listed points and over the zone, in our DFT code (5 atoms): 12 s on 16 vCPUs (AMD EPYC).", "HSE06 band edges of Bi₂O₂Te over the zone, without and with spin–orbit coupling, each started from r²SCAN, in our DFT code (5 atoms): 234 s on 16 vCPUs (Intel Xeon)."]}